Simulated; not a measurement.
{"formula": "Nb2V3Al", "space_group": "P6_3/mmc", "property": "plasma frequency and Fermi velocity", "method": {"name": "r²SCAN", "program": "The DFT code and BoltzTraP2 26.3.1", "known_error": "In our tests on 28 metals, its plasma frequencies missed the measured ones by 13% in the median and were mostly too high, most of all in the magnets Fe and FeSn, at 1.7 and 2.6 times the measured."}, "caution": "Some of these results are doubtful; see the notes after them.", "structure": {"cell": {"a": 4.911, "c": 8.721}, "sites": [["Nb", "4f", "1/3", "2/3", 0.0615], ["V", "6h", 0.8288, 0.6576, 0.25], ["Al", "2a", 0, 0, 0]], "relaxed_in": "r²SCAN", "starting_structure": "a guess, made by putting other elements into another crystal's structure, and relaxing or resizing it with learned potentials"}, "values": {"plasma_frequency_eV": null, "rms_fermi_velocity_1e5_m_per_s": null, "resistivity_times_mean_free_path_1e-16_ohm_m2": null}, "ground_state": {"method": "r²SCAN", "program": "dft", "energy_above_hull_meV_per_atom": 77, "magnetic_order": "none"}, "notes_on_the_results": {"notes": ["The sums over the Fermi surface are at 300 K, without spin–orbit coupling. The plasma frequency is Drude's, unscreened. All electrons are taken to have one mean free path λ, which isn't calculated. Correlations that make electrons heavier are left out. The figures below failed a check, so they are only a guide, and aren't given as values.", "The plasma frequency is 3.61 eV in the ab plane and 3.83 along c, with a root mean square of 3.69. The root-mean-square velocity is 2.77 × 10⁵ m/s. On their own k-mesh, these sums have 1.03 states per eV and atom at the Fermi level.", "The resistivity times λ is 11.5 × 10⁻¹⁶ Ω m² in the ab plane and 10.2 along c, with a harmonic mean of 11.0.", "These figures fail our check of the slopes at some points, where the interpolated ones are about 7% too shallow."]}, "run_times": {"this_property": ["r²SCAN single point with band energies (12 atoms, 320 k-points, bands at 56 k-points): 19 s on 4 vCPUs (AMD EPYC).", "r²SCAN single point with band energies, 24 runs (12 atoms, 320 k-points): from 8 s (bands at 120 k-points) to 32 s (bands at 1,239 k-points) on 16 vCPUs (AMD EPYC), summing to 9.4 min.", "BoltzTraP2, band interpolation and Boltzmann transport, 5 runs (12 atoms): from 4 s (10 bands, 56 irreducible k-points) to 24 s (10 bands, 1,463 irreducible k-points) on 4 vCPUs (Intel Xeon), summing to 44 s.", "BoltzTraP2, band interpolation and Boltzmann transport, 2 runs (12 atoms, 10 bands): 1.9 min (4,176 irreducible k-points) and 21 min (11,154 irreducible k-points) on 32 vCPUs (AMD EPYC).", "Together these used 15 vCPU-hours."]}}